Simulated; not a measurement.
{"material": "P4₁2₁2 TeO₂(110) on R-3m MgAl₂Se₄(0001)", "family": "junctions of semiconductors and insulators", "design": {"substrate": "MgAl2Se4", "film": "TeO2", "fit": 1}, "method": "One abrupt interface between two stoichiometric slabs in vacuum, at 0 K, with the film strained to the substrate. Each crystal was relaxed beforehand in r²SCAN+rVV10 in VASP. The learned potential PET-MAD ranked its faces and endings, and with D3 chose the arrangement, and but for a ferromagnet set the film's thinning and inner displacements and each slab's far face, which DFT holds as they are. r²SCAN+rVV10 in our DFT code (PAW, 480 eV, dipole correction) relaxed up to 6 Å on each side of the interface, and the same atoms of each slab alone, for up to three pairs of endings. The values are those of the pair with the highest work of separation less what its two cuts cost in the potential. Band edges are those of the unstrained bulk crystals in HSE06, plus any spin–orbit shift from r²SCAN in VASP, lined up by the atoms' potentials in each slab's middle, and followed to the interface along any field there.", "check_against_measurements": {"summary": "The valence offsets were compared with published measurements on 103 pairs, whatever face was measured, and the conduction offsets on 40, many of them derived from measured gaps. They were 0.91 and 0.93 eV off (root mean square). Half of the valence offsets were within 0.38 eV, but 19 missed by over 1 eV, and the worst by 3.9 eV. Sorted afterwards, those with a face that is said to be made neutral by a partly filled plane, or with a warning of a field, did no better than predicting no change, and those with a gap of over 6 eV were about 1.2 eV off. The work and the dipole are unchecked. About a fifth of the library was added after this comparison: most of its magnets, ordered alloys and semimetals, every crystal of over 24 atoms, and those with Pr, Nd or a noble gas.", "properties": {"valence offset": {"bar": "missed, with a mean error in a change of 0.92 eV, against a bar of 0.35 and 1.76 for predicting no change", "least_change_taken_as_resolved": "0.95 eV"}, "conduction offset": {"bar": "missed, with a mean error in a change of 0.70 eV, against a bar of 0.35 and 1.42 for predicting no change", "least_change_taken_as_resolved": "0.95 eV"}}}, "known_limit": "An outer plane is only partly filled on TeO₂(110) (which keeps Te₂ of a plane of Te₄). Such a face's bare levels may be far from a real surface's, and so may the line-up where the crystals hardly bond. The comparison with measurements didn't count these among its partly filled polar planes. Where a line on other endings gives only their values, their warnings weren't printed. Such an ending may have a field, charge in its bands, next to no gap or rearranged atoms, as about half of those in a test of junctions did. Our DFT code often warns that a k-mesh, which is shifted off Γ, lacks the crystal's symmetry. For 107 bulk crystals with that warning, the HSE06 gaps were within 0.1 eV of VASP's. Its effect on the slabs is untested.", "warnings": ["Nothing tests whether the two crystals would react, or whether this interface could be grown. Other faces, endings or oxygen contents can give very different values."], "caution": "Some of these results are doubtful; see the notes after them.", "substrate": {"formula": "MgAl2Se4", "space_group": "R-3m", "lattice_lengths_A": [3.874, 3.874, 38.571], "face": "(0001)", "cells_in_the_ending": 1, "outer_planes_before_relaxing": "Se, Al at 1.1 Å", "hse06_gap_eV": 1.96, "spin_orbit_coupling_included": true, "bare_ionisation_energy_eV": 5.39, "bare_electron_affinity_eV": 3.43}, "film": {"formula": "TeO2", "space_group": "P4_12_12", "lattice_lengths_A": [4.776, 4.776, 7.6], "face": "(110)", "cells_in_the_ending": 1, "outer_planes_before_relaxing": "Te₂, O₂ at 0.4 Å, O₂ at 1.3 Å, O₂ at 2.0 Å", "hse06_gap_eV": 4.13, "spin_orbit_coupling_included": true, "bare_ionisation_energy_eV": 6.22, "bare_electron_affinity_eV": 2.09}, "fit": "1 cell of TeO₂(110) on 4 of MgAl₂Se₄(0001), with [1-10] along [10-10], in 52.0 Å² and 128 atoms; the film is strained by +1.9% and −0.7% in the plane and −0.4% along its normal", "values": {"valence_offset_eV": -0.8, "conduction_offset_eV": 1.36, "work_of_separation_J_per_m2": 0.17, "shortest_distance_across_A": 3.47, "interface_dipole_eV": 0.02, "alignment": "straddling (type I), with the lower conduction edge in MgAl₂Se₄ and the higher valence edge in MgAl₂Se₄"}, "standard_errors": {}, "definitions": {"valence_offset_eV": "The film's valence edge less the substrate's.", "conduction_offset_eV": "The film's conduction edge less the substrate's.", "work_of_separation_J_per_m2": "The energy to part the interface into two relaxed slabs, with the film still strained.", "shortest_distance_across_A": "The shortest distance between an atom of the substrate and one of the film.", "interface_dipole_eV": "How far joining raises the film's levels against the substrate's, from where a common vacuum level puts them."}, "search": ["the learned potential PET-MAD, with D3's dispersion, relaxed 32 placings of 2 pairs of endings, and has a work of separation of 0.22 J/m² for this one", "MgAl₂Se₄ ends, before relaxing and in one cell of its face, in Se, Al at 1.1 Å", "TeO₂ ends, before relaxing and in one cell of its face, in Te₂, O₂ at 0.4 Å, O₂ at 1.3 Å, O₂ at 2.0 Å"], "other_endings": ["in the same DFT with TeO₂ ending in O, Te₂ at 0.5 Å, O at 0.8 Å, O₂ at 1.7 Å, which ranks 0.06 J/m² behind: valence offset −1.11 eV, conduction offset +1.05 eV, dipole +0.15 eV and work of separation 0.19 J/m²"], "bonding": "shortest distance across 3.47 Å (O–Se, the film's atom first); contacts within 1.17 times their covalent radii and 0.7 Å of both atoms' shortest: none", "structure": {"cell_A": [[0.0, 6.71, 0.0], [-7.748, 0.0, 0.0], [0.0, 0.0, 60.48]], "symbols": "Se Al Se Mg Se Al Se Se Al Se Mg Se Al Se Se Al Se Mg Se Al Se Se Al Se Mg Se Al Se Se Al Se Mg Se Al Se Se Al Se Mg Se Al Se Se Al Se Mg Se Al Se Se Al Se Mg Se Al Se Te Te O O O O O O O O Te Te Te Te O O O O O O O O Te Te Te Te O O O O O O O O Te Te Te Te O O O O O O O O Te Te Te Te O O O O O O O O Te Te Te Te O O O O O O O O Te Te", "substrate_atoms": 56, "positions_from_the_learned_potential_A": [[-1.93, 1.1, 7.3], [-3.87, 2.22, 8.36], [-3.87, 2.24, 10.65], [-1.94, 1.12, 12.08], [-1.94, 3.36, 13.51], [-3.87, 0.0, 15.8], [-1.94, 1.12, 16.85], [-1.94, 3.36, 20.17], [-1.94, 1.12, 21.22], [-1.94, 1.12, 23.51], [-3.87, 0.0, 24.94], [-3.87, 2.23, 26.38], [-3.87, 2.22, 28.66], [-3.86, 0.0, 29.76], [-3.87, 4.46, 7.3], [-5.81, 5.58, 8.36], [-5.81, 5.59, 10.65], [-3.87, 4.47, 12.08], [-3.87, 6.71, 13.51], [-5.81, 3.36, 15.8], [-3.87, 4.47, 16.85], [-3.87, 6.71, 20.17], [-3.87, 4.47, 21.22], [-3.87, 4.47, 23.51], [-5.81, 3.36, 24.94], [-5.81, 5.59, 26.38], [-5.78, 5.59, 28.66], [-5.8, 3.35, 29.72], [-5.81, 1.1, 7.3], [-7.75, 2.22, 8.36], [-7.75, 2.24, 10.65], [-5.81, 1.12, 12.08], [-5.81, 3.36, 13.51], [-0.0, 0.0, 15.8], [-5.81, 1.12, 16.85], [-5.81, 3.36, 20.17], [-5.81, 1.12, 21.22], [-5.81, 1.12, 23.51], [0.0, 0.0, 24.94], [-7.75, 2.24, 26.37], [-7.74, 2.27, 28.65], [-7.74, 0.01, 29.66], [-7.74, 4.46, 7.3], [-1.93, 5.58, 8.36], [-1.94, 5.59, 10.65], [0.0, 4.47, 12.08], [-0.0, 6.71, 13.51], [-1.94, 3.36, 15.8], [-7.75, 4.47, 16.85], [-0.0, 6.71, 20.17], [0.0, 4.47, 21.22], [-7.75, 4.47, 23.51], [-1.94, 3.36, 24.94], [-1.94, 5.59, 26.38], [-1.95, 5.59, 28.66], [-1.94, 3.36, 29.71], [-2.67, 5.72, 52.69], [-4.23, 2.54, 52.69], [-4.21, 4.67, 52.39], [-3.65, 0.52, 53.18], [-2.71, 2.58, 51.59], [-5.63, 2.11, 51.56], [-7.03, 5.31, 50.85], [-2.22, 6.18, 50.89], [-1.18, 3.78, 49.77], [-0.15, 1.14, 50.14], [-0.59, 5.8, 49.7], [-2.6, 2.59, 49.47], [-6.54, 2.31, 49.58], [-4.71, 5.81, 49.35], [-5.19, 1.09, 49.0], [-4.11, 3.73, 49.3], [-3.27, 6.14, 48.15], [-6.12, 5.33, 48.16], [-7.2, 2.04, 47.57], [-2.29, 2.93, 47.41], [-1.34, 0.43, 46.58], [-0.27, 4.5, 46.57], [-0.81, 2.47, 46.32], [-2.74, 5.97, 46.12], [-6.62, 5.67, 46.12], [-4.68, 2.46, 45.96], [-5.16, 4.5, 45.75], [-4.19, 0.43, 45.75], [-3.23, 2.83, 44.8], [-6.12, 2.1, 44.8], [-7.12, 5.33, 44.1], [-2.24, 6.32, 44.1], [-1.34, 3.79, 43.21], [-0.27, 1.14, 43.2], [-0.81, 5.82, 42.95], [-2.74, 2.61, 42.76], [-6.62, 2.32, 42.76], [-4.68, 5.82, 42.6], [-5.16, 1.15, 42.38], [-4.19, 3.78, 42.38], [-3.23, 6.18, 41.44], [-6.12, 5.46, 41.44], [-7.12, 1.98, 40.74], [-2.24, 2.96, 40.73], [-1.34, 0.43, 39.85], [-0.27, 4.5, 39.84], [-0.81, 2.47, 39.59], [-2.74, 5.97, 39.4], [-6.62, 5.67, 39.4], [-4.68, 2.46, 39.23], [-5.16, 4.5, 39.02], [-4.19, 0.43, 39.02], [-3.32, 2.86, 37.98], [-6.17, 2.03, 38.15], [-7.16, 5.45, 37.38], [-2.23, 6.37, 37.38], [-1.35, 3.85, 36.51], [-0.22, 1.2, 36.26], [-0.84, 5.84, 36.18], [-2.67, 2.6, 35.94], [-6.47, 2.35, 36.07], [-4.49, 5.83, 35.82], [-5.06, 1.14, 35.79], [-4.06, 3.76, 35.41], [-3.19, 6.3, 34.65], [-6.13, 5.44, 34.65], [-6.59, 2.38, 33.97], [-1.79, 2.78, 33.96], [-0.36, 0.28, 33.24], [-7.65, 4.43, 32.42], [-0.36, 2.37, 32.87], [-6.61, 5.91, 32.85]], "relaxed_positions_A": [[-1.93, 1.1, 7.3], [-3.87, 2.22, 8.36], [-3.87, 2.24, 10.65], [-1.94, 1.12, 12.08], [-1.94, 3.36, 13.51], [-3.87, 0.0, 15.8], [-1.94, 1.12, 16.85], [-1.94, 3.36, 20.17], [-1.94, 1.12, 21.22], [-1.94, 1.12, 23.51], [-3.87, 0.0, 24.94], [-3.87, 2.23, 26.37], [-3.88, 2.25, 28.65], [-3.87, 0.02, 29.73], [-3.87, 4.46, 7.3], [-5.81, 5.58, 8.36], [-5.81, 5.59, 10.65], [-3.87, 4.47, 12.08], [-3.87, 6.71, 13.51], [-5.81, 3.36, 15.8], [-3.87, 4.47, 16.85], [-3.87, 6.71, 20.17], [-3.87, 4.47, 21.22], [-3.87, 4.47, 23.51], [-5.81, 3.36, 24.94], [-5.81, 5.59, 26.37], [-5.79, 5.6, 28.65], [-5.8, 3.37, 29.72], [-5.81, 1.1, 7.3], [-7.75, 2.22, 8.36], [-7.75, 2.24, 10.65], [-5.81, 1.12, 12.08], [-5.81, 3.36, 13.51], [0.0, 0.0, 15.8], [-5.81, 1.12, 16.85], [-5.81, 3.36, 20.17], [-5.81, 1.12, 21.22], [-5.81, 1.12, 23.51], [0.0, 0.0, 24.94], [-7.75, 2.24, 26.37], [-7.75, 2.27, 28.65], [-7.74, 0.02, 29.67], [-7.74, 4.46, 7.3], [-1.93, 5.58, 8.36], [-1.94, 5.59, 10.65], [0.0, 4.47, 12.08], [0.0, 6.71, 13.51], [-1.94, 3.36, 15.8], [-7.75, 4.47, 16.85], [0.0, 6.71, 20.17], [0.0, 4.47, 21.22], [-7.75, 4.47, 23.51], [-1.94, 3.36, 24.94], [-1.94, 5.6, 26.38], [-1.95, 5.6, 28.67], [-1.95, 3.37, 29.71], [-2.68, 5.71, 52.74], [-4.24, 2.53, 52.75], [-4.23, 4.66, 52.45], [-3.66, 0.51, 53.23], [-2.73, 2.57, 51.65], [-5.64, 2.1, 51.61], [-7.04, 5.3, 50.9], [-2.24, 6.17, 50.95], [-1.19, 3.77, 49.83], [-0.17, 1.13, 50.19], [-0.6, 5.79, 49.75], [-2.62, 2.58, 49.52], [-6.55, 2.3, 49.64], [-4.72, 5.8, 49.41], [-5.2, 1.08, 49.06], [-4.12, 3.72, 49.35], [-3.28, 6.13, 48.2], [-6.13, 5.31, 48.22], [-7.21, 2.03, 47.62], [-2.3, 2.92, 47.46], [-1.35, 0.42, 46.63], [-0.29, 4.49, 46.62], [-0.82, 2.46, 46.37], [-2.75, 5.96, 46.18], [-6.63, 5.66, 46.18], [-4.69, 2.45, 46.01], [-5.17, 4.49, 45.8], [-4.2, 0.42, 45.8], [-3.24, 2.82, 44.86], [-6.13, 2.09, 44.86], [-7.13, 5.32, 44.15], [-2.25, 6.31, 44.15], [-1.35, 3.78, 43.27], [-0.29, 1.13, 43.26], [-0.82, 5.81, 43.01], [-2.75, 2.6, 42.82], [-6.63, 2.31, 42.81], [-4.69, 5.81, 42.65], [-5.17, 1.14, 42.44], [-4.2, 3.77, 42.44], [-3.24, 6.17, 41.49], [-6.13, 5.45, 41.49], [-7.13, 1.97, 40.79], [-2.25, 2.95, 40.79], [-1.35, 0.42, 39.91], [-0.29, 4.49, 39.9], [-0.82, 2.46, 39.65], [-2.75, 5.96, 39.45], [-6.63, 5.66, 39.45], [-4.69, 2.45, 39.29], [-5.17, 4.49, 39.08], [-4.2, 0.42, 39.08], [-3.34, 2.84, 38.03], [-6.17, 2.03, 38.19], [-7.17, 5.43, 37.43], [-2.23, 6.35, 37.41], [-1.37, 3.84, 36.57], [-0.22, 1.18, 36.31], [-0.84, 5.82, 36.24], [-2.69, 2.6, 36.02], [-6.48, 2.33, 36.15], [-4.48, 5.82, 35.88], [-5.07, 1.13, 35.85], [-4.06, 3.76, 35.47], [-3.22, 6.29, 34.68], [-6.13, 5.46, 34.73], [-6.59, 2.35, 34.02], [-1.79, 2.76, 34.03], [-0.36, 0.27, 33.27], [-7.6, 4.43, 32.49], [-0.36, 2.36, 32.94], [-6.59, 5.91, 32.94]], "largest_force_eV_per_A": 0.029}, "notes_on_the_results": {"warnings": ["The slab of TeO₂ carries a field, by which its levels are put 0.19 eV lower at the interface than in its middle. The values are less sure for that."]}, "run_times": ["structure search with the learned potential PET-MAD and D3 (128 atoms): 376 s on 16 vCPUs (AMD EPYC).", "r²SCAN+rVV10 potentials and edges of a bulk crystal in our DFT code, 2 runs (7 to 12 atoms): 5 to 10 s each on 16 vCPUs (AMD EPYC).", "HSE06 band edges of a bulk crystal in our DFT code, 2 runs (7 to 12 atoms): 10 s each on 16 vCPUs (AMD EPYC).", "r²SCAN+rVV10 relaxation of a slab in our DFT code, 5 runs (56 to 128 atoms): 54 to 422 s each on 16 vCPUs (AMD EPYC).", "r²SCAN+rVV10 single point of a slab in our DFT code, 5 runs (56 to 128 atoms): 38 to 260 s each on 16 vCPUs (AMD EPYC, Intel Xeon)."]}